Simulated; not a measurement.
{"material": "amorphous Al₇₀Si₃₀ oxide", "family": "silicate, aluminate and oxynitride glasses", "design": {"Al": 70, "Mg": 0, "Sr": 0, "La": 0, "Y": 0, "Sc": 0, "Ta": 0, "Ti": 0, "nitrogen": 0}, "nominal_atomic_percent": {"Al": 26.41, "Si": 11.32, "O": 62.26}, "method": "One small cell of this glass, which a learned potential quenched from the melt. r²SCAN in the DFT code relaxed the atoms without spin, in a cell whose volume the potential had set, and HSE06 was run on the result. A gap lies between a cell's highest filled and lowest empty levels at Γ, so tail and defect states count. The formation energy is from the elements' crystals and O₂ and N₂ molecules, with no correction. The quench is many orders of magnitude faster than any real melt's, and the glass has no hydrogen or pores, so a deposited film may be denser or lighter. This composition may crystallise or unmix when it is really melted.", "check_against_measurements": "None of these values has been checked against measurements.", "atoms_in_the_cell": {"Al": 20, "O": 48, "Si": 9}, "shows_crystalline_order": false, "formation_energy_ev_per_atom": -3.056, "r2scan_gap_ev": 4.41, "hse06_gap_ev": 5.525, "relaxation": {"converged": true, "steps": 5, "energy_change_ev": -0.058, "largest_force_left_ev_per_angstrom": 0.046}, "structure_from_the_learned_potential": {"cubic_cell_side_angstrom": 9.873, "positions_angstrom": {"Al": [[1.776, 8.156, 4.644], [4.886, 4.907, 8.738], [3.192, 1.525, 6.573], [6.128, 0.055, 0.349], [0.571, 6.559, 0.204], [1.653, 0.881, 1.874], [4.652, 1.57, 4.302], [2.342, 6.265, 7.383], [9.692, 4.294, 8.227], [2.066, 8.611, 9.466], [4.237, 8.36, 5.545], [0.669, 0.861, 4.495], [7.402, 3.238, 7.287], [4.556, 4.276, 6.126], [9.537, 5.415, 5.632], [7.296, 3.105, 0.504], [7.196, 7.759, 5.3], [3.812, 9.142, 2.431], [4.358, 2.464, 1.457], [9.324, 2.915, 3.208]], "O": [[3.519, 4.957, 7.367], [7.776, 9.364, 5.416], [4.057, 0.278, 5.614], [8.894, 1.644, 4.492], [4.893, 6.145, 2.23], [5.445, 9.232, 8.775], [8.804, 4.067, 6.645], [3.208, 2.135, 8.149], [8.23, 3.19, 1.933], [1.421, 1.405, 6.155], [3.962, 3.885, 0.01], [6.324, 1.312, 4.07], [7.216, 7.164, 8.571], [3.537, 8.185, 3.89], [2.681, 2.085, 0.879], [5.693, 7.851, 6.474], [0.364, 0.852, 0.703], [2.665, 4.985, 3.209], [8.231, 3.117, 8.864], [2.042, 6.855, 9.085], [8.254, 6.493, 5.53], [5.857, 4.121, 7.356], [5.41, 8.733, 1.634], [0.065, 4.447, 3.986], [7.317, 6.866, 1.339], [5.883, 1.849, 0.648], [4.742, 3.496, 2.806], [0.751, 6.013, 1.799], [9.058, 5.641, 9.442], [3.957, 1.018, 2.755], [1.25, 3.751, 9.095], [0.955, 6.639, 4.396], [7.078, 1.778, 6.497], [6.356, 7.669, 3.79], [2.683, 9.235, 1.09], [7.82, 9.739, 0.285], [3.974, 2.731, 5.495], [6.517, 4.779, 9.853], [1.417, 9.53, 3.402], [2.806, 7.536, 6.197], [1.005, 2.053, 3.119], [4.8, 5.289, 4.756], [2.118, 9.516, 7.983], [0.609, 9.104, 5.708], [0.772, 5.539, 7.055], [4.768, 6.67, 8.757], [0.244, 8.312, 9.856], [9.476, 0.256, 8.063]], "Si": [[6.049, 7.301, 2.286], [5.745, 7.787, 8.162], [1.153, 5.507, 3.247], [7.468, 1.018, 5.149], [9.325, 9.784, 9.691], [4.298, 4.998, 3.253], [0.857, 0.081, 7.071], [2.632, 2.997, 9.358], [7.49, 6.108, 9.777]]}}, "structure_relaxed_by_dft": {"cubic_cell_side_angstrom": 9.873, "positions_angstrom": {"Al": [[1.766, 8.166, 4.639], [4.887, 4.911, 8.726], [3.198, 1.531, 6.573], [6.137, 0.062, 0.339], [0.546, 6.555, 0.202], [1.657, 0.889, 1.886], [4.662, 1.546, 4.314], [2.34, 6.257, 7.391], [9.692, 4.261, 8.218], [2.061, 8.6, 9.483], [4.222, 8.35, 5.557], [0.664, 0.862, 4.505], [7.396, 3.224, 7.283], [4.556, 4.284, 6.124], [9.527, 5.402, 5.648], [7.304, 3.102, 0.515], [7.226, 7.759, 5.298], [3.825, 9.142, 2.435], [4.351, 2.48, 1.462], [9.335, 2.916, 3.202]], "O": [[3.514, 4.949, 7.371], [7.796, 9.367, 5.447], [4.047, 0.269, 5.62], [8.885, 1.648, 4.49], [4.905, 6.169, 2.237], [5.474, 9.239, 8.757], [8.824, 4.021, 6.643], [3.234, 2.124, 8.155], [8.233, 3.196, 1.94], [1.421, 1.414, 6.182], [3.959, 3.897, 0.006], [6.317, 1.243, 4.027], [7.225, 7.155, 8.552], [3.546, 8.191, 3.898], [2.688, 2.088, 0.874], [5.694, 7.848, 6.463], [0.373, 0.867, 0.704], [2.658, 5.01, 3.195], [8.218, 3.079, 8.864], [2.031, 6.846, 9.096], [8.219, 6.457, 5.585], [5.861, 4.14, 7.349], [5.416, 8.743, 1.629], [0.055, 4.456, 3.985], [7.318, 6.876, 1.314], [5.872, 1.848, 0.656], [4.751, 3.53, 2.783], [0.719, 6.009, 1.798], [9.046, 5.622, 9.435], [3.934, 1.025, 2.764], [1.248, 3.725, 9.089], [0.937, 6.65, 4.396], [7.022, 1.801, 6.449], [6.421, 7.691, 3.764], [2.69, 9.231, 1.102], [7.828, 9.763, 0.296], [3.986, 2.727, 5.486], [6.515, 4.778, 9.847], [1.424, 9.538, 3.416], [2.791, 7.528, 6.197], [1.014, 2.054, 3.133], [4.79, 5.293, 4.749], [2.115, 9.501, 8.0], [0.61, 9.117, 5.716], [0.771, 5.535, 7.063], [4.765, 6.682, 8.748], [0.239, 8.318, 9.865], [9.476, 0.268, 8.073]], "Si": [[6.07, 7.312, 2.278], [5.761, 7.783, 8.148], [1.13, 5.523, 3.252], [7.46, 1.009, 5.132], [9.332, 9.796, 9.697], [4.29, 5.019, 3.245], [0.865, 0.077, 7.087], [2.647, 2.999, 9.355], [7.486, 6.104, 9.764]]}}, "run_times": ["a learned potential's quench at 7 K/ps in LAMMPS, 4 melts to a run, 4 runs (400 to 403 atoms): 4,822 to 4,927 s each on 4 vCPUs (AMD EPYC).", "a learned potential's quench of 6 small cells in LAMMPS (82 atoms): 160 s on 4 vCPUs (AMD EPYC).", "r²SCAN relaxation, 6 runs (77 to 82 atoms): 11 to 61 s each on 16 vCPUs (AMD EPYC, Intel Xeon).", "r²SCAN single point, 6 runs (77 to 82 atoms): 4 to 6 s each on 16 vCPUs (AMD EPYC, Intel Xeon).", "HSE06 single point, 6 runs (77 to 82 atoms): 12 to 13 s each on 16 vCPUs (AMD EPYC)."]}